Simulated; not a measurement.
{"formula": "Ca2PtGa", "space_group": "R3m", "property": "Bader charges", "method": {"name": "r²SCAN+rVV10, with Bader's analysis of the density", "program": "our DFT code", "known_error": "In our tests on over 100 crystals, our DFT code's and VASP's mean charges of an element differed by 0.01 e in the median, and by about 0.3 e at most, in perchlorates, where our DFT code's match a calculation with all the electrons."}, "notes": ["Sites are numbered by element in the order of the structure's list, and are given only where an element's atoms differ by 0.05 e or more.", "A Bader charge is not an oxidation state: in a salt it's usually smaller, and in an alloy it also counts how the atoms share the space.", "Our own script averages the atoms' charges, and gives any maximum of the density on a bond between two like atoms of a non-metal or metalloid to those atoms.", "Electrons between the atoms, as in an electride, count as an atom's unless the density has a maximum there.", "The values leave out spin–orbit coupling."], "structure": {"cell": {"a": 4.325, "c": 21.119}, "sites": [["Ca", "3a", 0, 0, 0], ["Ca", "3a", 0, 0, 0.1719], ["Pt", "3a", 0, 0, 0.4188], ["Ga", "3a", 0, 0, 0.7529]], "relaxed_in": "r²SCAN+rVV10", "starting_structure": "a guess, made by putting other elements into a known structure and scaling its cell"}, "values": {"mean_charges_e": {"Ca": 1.15, "Pt": -2.07, "Ga": -0.24}, "charges_of_unlike_sites_e": {"Ca1": 1.12, "Ca2": 1.19}, "mean_basin_volumes_Å3": {"Ca": 24.0, "Pt": 40.5, "Ga": 25.4}}, "ground_state": {"method": "r²SCAN+rVV10", "program": "our DFT code", "energy_above_hull_meV_per_atom": 100, "magnetic_order": "none"}, "run_times": {"this_property": ["Our DFT code, r²SCAN+rVV10 single point with Bader charges (4 atoms, 2,048 k-points): 24 s on 4 vCPUs (AMD EPYC)."]}}